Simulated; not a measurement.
{"material": "amorphous As₂₀Se₄₇.₂S₃₂.₈", "family": "chalcogenide glasses", "design": {"Ge": 0, "As": 20, "Sb": 0, "Si": 0, "Ga": 0, "chalcogens": {"Se": 59, "S": 41}}, "nominal_atomic_percent": {"As": 20, "Se": 47.2, "S": 32.8}, "method": "One small cell of this glass, which a learned potential quenched from the melt. r²SCAN-D3 in the DFT code relaxed the atoms without spin, in a cell whose volume the potential had set, and HSE06 was run on the result. A gap lies between a cell's highest filled and lowest empty levels at Γ. The gap without tail states leaves about four orbitals per hundred atoms out of each band. The formation energy is from the elements' crystals, with no correction. The quench is many orders of magnitude faster than any real melt's, and the glass has no hydrogen or pores, so a deposited film may be denser or lighter. This composition may crystallise or unmix when it is really melted. In tests r²SCAN-D3 lowered the potential's resting cells by 20 to 75 meV/atom, so the potential's structures are approximate.", "check_against_measurements": "None of these values has been checked against measurements.", "atoms_in_the_cell": {"As": 16, "S": 26, "Se": 37}, "shows_crystalline_order": false, "formation_energy_ev_per_atom": 0.044, "r2scan_gap_ev": 1.118, "r2scan_gap_without_tail_states_ev": 1.658, "hse06_gap_ev": 1.574, "hse06_gap_without_tail_states_ev": 2.26, "relaxation": {"converged": true, "steps": 45, "energy_change_ev": -4.115, "largest_force_left_ev_per_angstrom": 0.045}, "structure_from_the_learned_potential": {"cubic_cell_side_angstrom": 13.317, "positions_angstrom": {"As": [[7.739, 5.984, 11.049], [5.555, 1.189, 9.712], [0.41, 12.52, 2.517], [10.944, 7.701, 2.24], [3.309, 0.415, 4.262], [3.872, 11.437, 9.094], [9.521, 5.744, 7.81], [11.539, 2.689, 8.873], [6.138, 2.005, 5.053], [7.232, 13.149, 4.345], [9.477, 2.104, 6.159], [10.325, 11.265, 1.898], [8.351, 2.701, 10.046], [4.775, 10.74, 4.032], [2.633, 5.245, 4.444], [3.182, 8.414, 6.284]], "S": [[12.317, 5.134, 5.396], [8.669, 5.019, 0.904], [7.026, 1.489, 11.417], [4.523, 9.41, 9.991], [13.035, 1.064, 3.632], [11.527, 3.291, 13.01], [12.946, 6.217, 11.615], [12.236, 4.229, 1.396], [2.837, 8.753, 10.958], [3.353, 10.602, 5.793], [11.126, 9.463, 0.816], [7.858, 8.121, 11.853], [3.168, 12.549, 10.971], [1.315, 7.013, 1.046], [7.284, 12.685, 1.066], [7.801, 9.471, 3.163], [8.185, 0.631, 2.426], [2.063, 0.251, 1.277], [4.786, 5.321, 5.2], [6.231, 8.449, 13.015], [10.951, 8.631, 4.316], [0.447, 7.726, 12.698], [6.981, 2.246, 8.289], [10.046, 1.198, 9.731], [8.787, 11.587, 0.208], [11.637, 1.831, 6.777]], "Se": [[11.911, 5.953, 7.449], [9.366, 3.04, 0.026], [9.884, 2.837, 3.888], [0.947, 3.352, 1.544], [4.166, 4.707, 7.254], [9.15, 13.059, 5.752], [6.13, 12.184, 9.201], [1.295, 1.589, 5.036], [12.211, 11.316, 6.045], [1.041, 11.933, 11.05], [1.859, 4.897, 6.729], [4.665, 2.109, 3.156], [3.603, 12.021, 0.962], [3.135, 6.435, 10.621], [6.795, 4.067, 1.731], [3.32, 2.863, 12.317], [3.133, 10.152, 2.346], [7.091, 8.431, 8.319], [8.931, 7.955, 6.951], [6.049, 8.714, 4.313], [13.291, 0.691, 11.389], [5.041, 6.577, 13.201], [0.947, 5.843, 9.862], [0.734, 10.974, 7.462], [0.396, 1.71, 9.333], [5.394, 5.905, 2.14], [8.487, 7.552, 2.242], [6.382, 6.315, 9.044], [9.942, 6.214, 10.119], [10.286, 5.075, 4.52], [12.746, 9.92, 4.222], [3.973, 3.784, 10.344], [11.946, 12.781, 0.911], [1.089, 8.675, 7.544], [2.291, 4.839, 0.281], [4.498, 0.783, 6.312], [2.198, 7.596, 4.196]]}}, "structure_relaxed_by_dft": {"cubic_cell_side_angstrom": 13.317, "positions_angstrom": {"As": [[7.878, 6.104, 11.082], [5.595, 1.21, 9.794], [0.351, 12.208, 2.311], [10.696, 7.624, 1.86], [3.278, 0.185, 4.224], [3.768, 11.681, 8.963], [9.841, 6.006, 8.046], [11.282, 2.662, 8.719], [5.947, 2.174, 4.789], [6.98, 13.299, 4.069], [9.468, 1.8, 6.209], [10.22, 11.261, 1.746], [8.287, 2.898, 10.107], [4.728, 10.349, 3.886], [3.119, 4.989, 4.933], [2.841, 8.408, 6.474]], "S": [[12.294, 4.564, 5.888], [8.705, 4.669, 1.481], [6.972, 1.734, 11.533], [4.388, 9.408, 9.164], [13.267, 1.012, 3.288], [11.402, 4.041, 13.066], [12.794, 7.26, 12.389], [12.324, 3.966, 1.575], [3.381, 8.551, 10.678], [3.5, 10.463, 5.747], [11.242, 9.511, 0.777], [8.221, 8.07, 12.089], [2.922, 12.133, 10.986], [1.75, 5.938, 0.947], [7.2, 12.534, 0.96], [8.105, 9.444, 3.745], [7.919, 0.775, 2.141], [2.247, 12.892, 1.223], [5.147, 5.252, 5.373], [6.322, 8.612, 12.769], [11.391, 7.958, 4.041], [1.253, 7.706, 0.072], [7.092, 2.052, 8.323], [10.125, 1.544, 10.315], [8.846, 11.798, 13.31], [11.374, 1.037, 7.137]], "Se": [[12.113, 6.315, 7.216], [9.402, 3.143, 13.253], [10.175, 2.558, 4.032], [0.672, 2.53, 1.578], [3.623, 3.469, 8.303], [8.79, 12.913, 5.563], [6.006, 12.17, 9.682], [1.306, 1.366, 5.007], [12.0, 11.302, 5.07], [0.726, 12.171, 10.681], [1.983, 4.698, 7.216], [4.422, 1.873, 2.932], [3.153, 10.916, 0.661], [1.797, 7.217, 9.808], [6.596, 3.997, 1.713], [3.865, 3.646, 12.076], [3.007, 9.369, 2.445], [7.68, 8.825, 8.537], [9.638, 8.241, 7.259], [6.34, 8.829, 4.859], [0.177, 1.033, 11.327], [5.112, 6.811, 13.004], [13.168, 8.32, 10.48], [0.414, 11.574, 6.698], [0.264, 2.468, 9.492], [5.359, 5.965, 1.909], [8.355, 7.708, 2.324], [6.794, 6.731, 8.939], [10.233, 6.143, 10.439], [10.437, 4.804, 4.582], [12.998, 9.389, 4.004], [4.433, 4.78, 10.096], [11.897, 12.78, 0.816], [0.806, 9.486, 7.564], [1.709, 4.357, 12.689], [4.449, 0.878, 6.236], [2.101, 7.288, 4.515]]}}, "run_times": ["a learned potential's quench at 0.5 K/ps in LAMMPS, 4 melts to a run, 4 runs (399 to 400 atoms): 5,778 to 5,901 s each on 4 vCPUs (AMD EPYC).", "a learned potential's quench of 6 small cells in LAMMPS (80 atoms): 535 s on 4 vCPUs (AMD EPYC).", "r²SCAN-D3 relaxation, 6 runs (79 to 81 atoms): 294 to 717 s each on 16 vCPUs (AMD EPYC, Intel Xeon).", "r²SCAN-D3 single point, 6 runs (79 to 81 atoms): 12 to 19 s each on 16 vCPUs (AMD EPYC).", "HSE06 single point, 6 runs (79 to 81 atoms): 31 to 37 s each on 16 vCPUs (AMD EPYC, Intel Xeon)."]}